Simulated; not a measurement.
{"material": "amorphous Ge₃₀Si₁₀Sb₉Se₅₁", "family": "chalcogenide glasses", "design": {"Ge": 30, "As": 0, "Sb": 9, "Si": 10, "Ga": 0, "chalcogens": {"Se": 100}}, "nominal_atomic_percent": {"Ge": 30, "Si": 10, "Sb": 9, "Se": 51.0}, "method": "One small cell of this glass, which a learned potential quenched from the melt. r²SCAN-D3 in the DFT code relaxed the atoms without spin, in a cell whose volume the potential had set, and HSE06 was run on the result. A gap lies between a cell's highest filled and lowest empty levels at Γ. The gap without tail states leaves about four orbitals per hundred atoms out of each band. The formation energy is from the elements' crystals, with no correction. The quench is many orders of magnitude faster than any real melt's, and the glass has no hydrogen or pores, so a deposited film may be denser or lighter. This composition may crystallise or unmix when it is really melted. In tests r²SCAN-D3 lowered the potential's resting cells by 20 to 75 meV/atom, so the potential's structures are approximate.", "check_against_measurements": "None of these values has been checked against measurements.", "atoms_in_the_cell": {"Ge": 24, "Sb": 6, "Se": 41, "Si": 8}, "shows_crystalline_order": false, "formation_energy_ev_per_atom": -0.163, "r2scan_gap_ev": 0.883, "r2scan_gap_without_tail_states_ev": 1.567, "hse06_gap_ev": 1.225, "hse06_gap_without_tail_states_ev": 1.933, "relaxation": {"converged": true, "steps": 34, "energy_change_ev": -3.243, "largest_force_left_ev_per_angstrom": 0.027}, "structure_from_the_learned_potential": {"cubic_cell_side_angstrom": 13.148, "positions_angstrom": {"Ge": [[2.186, 6.044, 9.736], [8.114, 5.514, 8.892], [6.977, 3.651, 12.424], [1.287, 6.408, 7.471], [6.333, 4.836, 2.624], [3.396, 0.608, 12.997], [8.911, 13.136, 11.491], [1.308, 11.315, 11.975], [0.661, 1.846, 9.724], [5.456, 5.49, 11.623], [3.873, 1.425, 7.035], [6.147, 7.791, 10.845], [11.863, 7.632, 12.909], [12.455, 3.45, 3.879], [12.484, 4.784, 7.292], [8.379, 7.314, 0.04], [7.267, 3.744, 4.667], [0.387, 4.974, 11.229], [9.268, 5.476, 5.199], [0.878, 9.334, 10.094], [7.326, 1.207, 4.101], [0.493, 2.654, 6.009], [7.144, 11.097, 4.9], [7.311, 1.739, 8.885]], "Sb": [[5.377, 5.877, 7.483], [4.943, 3.02, 1.21], [5.454, 11.575, 10.724], [3.501, 5.323, 0.285], [7.389, 8.791, 6.45], [4.658, 6.911, 2.421]], "Se": [[6.448, 0.85, 11.127], [2.366, 1.246, 4.851], [7.769, 0.869, 1.595], [11.012, 11.987, 1.775], [9.434, 0.236, 8.925], [7.572, 10.375, 2.612], [8.57, 3.491, 10.249], [8.769, 12.825, 5.229], [11.369, 5.238, 13.011], [0.268, 8.665, 7.505], [8.655, 7.228, 10.708], [11.756, 5.769, 3.747], [6.151, 11.659, 8.085], [2.348, 11.744, 7.595], [11.148, 1.942, 0.101], [9.49, 9.883, 7.541], [8.498, 7.624, 4.413], [8.27, 5.092, 1.098], [0.784, 3.55, 1.981], [10.211, 5.993, 7.425], [12.453, 0.683, 6.745], [3.649, 8.911, 5.601], [2.156, 3.058, 7.904], [8.269, 10.736, 10.989], [12.274, 12.247, 11.234], [10.093, 8.719, 0.882], [2.863, 8.078, 10.721], [4.7, 11.591, 0.569], [1.24, 12.843, 0.999], [12.093, 3.846, 9.528], [0.643, 10.986, 4.585], [1.499, 2.912, 11.807], [4.292, 4.647, 9.653], [12.046, 8.013, 10.587], [10.409, 2.183, 3.748], [5.527, 3.504, 6.377], [6.299, 8.45, 0.116], [3.087, 5.531, 4.118], [2.863, 12.833, 10.698], [0.668, 7.455, 1.142], [5.308, 12.798, 4.076]], "Si": [[10.137, 0.922, 1.866], [12.79, 5.484, 1.684], [1.741, 9.959, 6.289], [8.301, 11.367, 8.77], [1.135, 12.753, 5.929], [3.248, 6.684, 6.039], [6.292, 12.137, 2.077], [12.243, 13.071, 0.182]]}}, "structure_relaxed_by_dft": {"cubic_cell_side_angstrom": 13.148, "positions_angstrom": {"Ge": [[2.401, 5.982, 9.745], [8.291, 5.523, 8.776], [7.493, 4.218, 12.368], [1.357, 6.316, 7.483], [6.344, 5.063, 2.374], [2.887, 0.922, 12.91], [8.484, 0.44, 11.531], [1.064, 10.978, 12.302], [0.636, 1.767, 9.45], [5.702, 5.787, 11.408], [3.694, 1.087, 6.341], [6.467, 8.063, 10.609], [12.039, 7.505, 12.908], [12.835, 2.77, 3.392], [12.522, 4.684, 7.415], [8.586, 7.387, 0.045], [7.506, 4.896, 4.586], [1.114, 4.889, 11.637], [9.598, 6.366, 4.784], [1.038, 9.287, 10.181], [7.439, 1.24, 4.34], [0.304, 2.852, 5.911], [7.197, 10.941, 4.963], [6.862, 1.633, 8.786]], "Sb": [[5.51, 6.1, 7.385], [5.33, 3.202, 0.718], [5.29, 11.425, 11.215], [3.696, 5.455, 0.011], [6.726, 9.301, 7.075], [4.577, 7.06, 2.285]], "Se": [[5.939, 0.859, 11.15], [2.269, 0.82, 4.324], [7.465, 0.583, 1.674], [10.857, 12.078, 2.228], [9.148, 0.379, 8.957], [7.679, 9.976, 2.77], [8.279, 3.379, 10.036], [8.819, 12.63, 5.314], [11.42, 5.236, 0.087], [0.358, 8.586, 7.594], [8.921, 7.148, 10.748], [12.108, 5.217, 3.851], [6.017, 11.698, 8.227], [2.125, 11.917, 7.418], [10.921, 1.86, 0.345], [9.17, 9.804, 7.88], [7.012, 7.286, 5.055], [8.621, 5.735, 1.755], [1.29, 3.714, 1.73], [10.409, 5.911, 7.318], [12.245, 0.743, 6.391], [3.629, 8.91, 5.668], [2.193, 2.749, 7.504], [8.21, 11.05, 11.294], [12.067, 12.027, 11.547], [10.332, 8.943, 0.529], [3.208, 8.205, 10.247], [4.66, 11.433, 0.717], [1.014, 12.908, 1.186], [12.397, 3.884, 9.678], [0.379, 10.731, 4.609], [2.211, 2.639, 11.189], [4.472, 4.681, 9.445], [12.528, 7.525, 10.6], [9.613, 2.456, 3.714], [6.211, 3.818, 6.35], [6.49, 8.432, 13.144], [3.104, 5.559, 3.992], [2.652, 12.401, 10.988], [0.669, 7.556, 1.344], [5.225, 12.081, 4.156]], "Si": [[9.786, 0.92, 2.105], [12.983, 5.449, 1.773], [1.706, 9.938, 6.292], [8.165, 11.472, 9.036], [0.856, 12.734, 5.607], [3.26, 6.608, 5.978], [6.33, 11.685, 2.183], [12.024, 12.994, 0.437]]}}, "run_times": ["a learned potential's quench at 0.5 K/ps in LAMMPS, 4 melts to a run, 4 runs (400 atoms): 6,892 to 6,969 s each on 4 vCPUs (AMD EPYC).", "a learned potential's quench of 6 small cells in LAMMPS (81 atoms): 243 s on 4 vCPUs (AMD EPYC).", "r²SCAN-D3 relaxation, 6 runs (78 to 81 atoms): 151 to 365 s each on 16 vCPUs (AMD EPYC, Intel Xeon).", "r²SCAN-D3 single point, 6 runs (78 to 81 atoms): 13 to 43 s each on 16 vCPUs (AMD EPYC, Intel Xeon).", "HSE06 single point, 6 runs (78 to 81 atoms): 38 to 47 s each on 16 vCPUs (AMD EPYC, Intel Xeon)."]}